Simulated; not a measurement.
{"material": "Cmc2₁ BaZnF₄(110) on Pbca ZnAs(010)", "family": "junctions of semiconductors and insulators", "design": {"substrate": "ZnAs", "film": "BaZnF4", "fit": 1}, "method": "One abrupt interface between two stoichiometric slabs in vacuum, at 0 K, with the film strained to the substrate. Indices are on the axes of each space group's standard setting. Each crystal was relaxed beforehand in r²SCAN+rVV10 in VASP. The learned potential PET-MAD ranked its faces and endings, and with D3 chose the arrangement, and but for magnetic metals and some other magnets set the film's thinning and inner displacements and each slab's far face, which DFT holds as they are. r²SCAN+rVV10 in our DFT code (PAW, 480 eV, dipole correction) relaxed up to 6 Å on each side of the interface, and the same atoms of each slab alone, for up to three pairs of endings. The values are those of the pair with the highest work of separation less the cost of its two cuts, which is the potential's less what the bare slabs gain in DFT. Band edges are those of the unstrained bulk crystals in HSE06, plus any spin–orbit shift, lined up by the atoms' potentials in each slab's middle, and followed to the interface along any field there. The spin–orbit shifts of ZnAs and BaZnF₄ are from r²SCAN in VASP.", "check_against_measurements": {"summary": "The valence offsets were compared with published measurements on 103 pairs, whatever face was measured, and the conduction offsets on 40, many of them derived from measured gaps. They were 0.91 and 0.93 eV off (root mean square). Half of the valence offsets were within 0.38 eV, but 19 missed by over 1 eV, and the worst by 3.9 eV. Sorted afterwards, those with a face that is said to be made neutral by a partly filled plane, or with a warning of a field, did no better than predicting no change, and those with a gap of over 6 eV were about 1.2 eV off. The work and the dipole are unchecked. About a fifth of the library was added after this comparison: most of its magnets, ordered alloys and semimetals, every crystal of over 24 atoms, and those with Pr, Nd or a noble gas.", "properties": {"valence offset": {"bar": "missed, with a mean error in a change of 0.92 eV, against a bar of 0.35 and 1.76 for predicting no change", "least_change_taken_as_resolved": "0.95 eV"}, "conduction offset": {"bar": "missed, with a mean error in a change of 0.70 eV, against a bar of 0.35 and 1.42 for predicting no change", "least_change_taken_as_resolved": "0.95 eV"}}}, "known_limit": "Our DFT code often warns that a k-mesh, which is shifted off Γ, lacks the crystal's symmetry. For 107 bulk crystals with that warning, the HSE06 gaps were within 0.1 eV of VASP's. Its effect on the slabs is untested.", "warnings": ["Nothing tests how far the two crystals would react in time, or whether this interface could be grown. Other faces, endings or oxygen contents can give very different values."], "caution": "Some of these results are doubtful; see the notes after them.", "substrate": {"formula": "ZnAs", "space_group": "Pbca", "lattice_lengths_A": [5.661, 7.215, 7.531], "face": "(010)", "cells_in_the_ending": 1, "outer_planes_before_relaxing": "Zn₂, As₂ at 0.3 Å, As₂ at 1.4 Å, Zn₂ at 1.7 Å", "on_the_relaxed_bare_face": "each element's outermost atom lies at a depth of 0.0 Å for As and 0.7 Å for Zn", "hse06_gap_eV": 0.91, "r2scan_rvv10_gap_without_spin_orbit_coupling_eV": 0.78, "spin_orbit_coupling_included": true, "bare_ionisation_energy_eV": 4.87, "bare_electron_affinity_eV": 3.96}, "film": {"formula": "BaZnF4", "space_group": "Cmc2_1", "lattice_lengths_A": [4.213, 14.326, 5.765], "face": "(110)", "cells_in_the_ending": 1, "outer_planes_before_relaxing": "F, Zn at 0.5 Å, F₂ at 0.9 Å, BaF at 1.7 Å (the cut goes through a plane of ZnF₂, and leaves it partly filled, with F)", "on_the_relaxed_bare_face": "each element's outermost atom lies at a depth of 0.0 Å for F, 0.7 Å for Zn and 1.5 Å for Ba", "note": "The lattice lengths are the unstrained crystal's, and the bare levels the strained film's.", "hse06_gap_eV": 7.17, "r2scan_rvv10_gap_without_spin_orbit_coupling_eV": 5.39, "spin_orbit_coupling_included": true, "bare_ionisation_energy_eV": 8.83, "bare_electron_affinity_eV": 1.67}, "fit": "1 cell of BaZnF₄(110) on 1 of ZnAs(010), with [001] along [100], in 42.6 Å² and 116 atoms; the film is strained by +0.9% and −1.8% in the plane and +0.9% along its normal", "values": {"valence_offset_eV": -4.08, "conduction_offset_eV": 2.17, "work_of_separation_J_per_m2": 0.75, "shortest_distance_across_A": 2.02, "interface_dipole_eV": -0.12, "alignment": "straddling (type I), with the lower conduction edge in ZnAs and the higher valence edge in ZnAs"}, "standard_errors": {}, "definitions": {"valence_offset_eV": "The film's valence edge less the substrate's.", "conduction_offset_eV": "The film's conduction edge less the substrate's.", "work_of_separation_J_per_m2": "The energy to part the interface into two relaxed slabs, with the film still strained.", "shortest_distance_across_A": "The shortest distance between an atom of the substrate and one of the film.", "interface_dipole_eV": "How far joining raises the film's levels against the substrate's, from where a common vacuum level puts them."}, "search": ["the learned potential PET-MAD, with D3's dispersion, relaxed 32 placings of 2 pairs of endings, and has a work of separation of 0.72 J/m² for this one", "ZnAs ends, before relaxing and in one cell of its face, in Zn₂, As₂ at 0.3 Å, As₂ at 1.4 Å, Zn₂ at 1.7 Å", "BaZnF₄ ends, before relaxing and in one cell of its face, in F, Zn at 0.5 Å, F₂ at 0.9 Å, BaF at 1.7 Å (the cut goes through a plane of ZnF₂, and leaves it partly filled, with F)"], "other_endings": ["in the same DFT with BaZnF₄ ending in BaF, F₂ at 1.0 Å, ZnF at 1.5 Å, ZnF at 1.9 Å, which ranks 0.23 J/m² behind: valence offset −4.03 eV, conduction offset +2.23 eV, dipole −1.33 eV and work of separation 0.56 J/m², with a bare ionisation energy of 7.57 eV for BaZnF₄ and F–Zn nearest across (its joined cell's furthest atom, of Zn, moved 1.30 Å; less sure, for a rearranged joined cell)"], "bonding": "shortest distance across 2.02 Å (F–Zn, the film's atom first); contacts within 1.17 times their covalent radii and 0.7 Å of both atoms' shortest: F–Zn 4.7 per nm² at 2.02–2.06 Å, Zn–As 2.3 per nm² at 2.47 Å, Ba–As 2.3 per nm² at 3.71 Å", "structure": {"cell_A": [[5.661, 0.0, 0.0], [0.0, 7.531, 0.0], [0.0, 0.0, 60.48]], "symbols": "Zn Zn As As As As Zn Zn Zn Zn As As As As Zn Zn Zn Zn As As As As Zn Zn Zn Zn As As As As Zn Zn Zn Zn As As As As Zn Zn Zn Zn As As As As Zn Zn Zn Zn As As As As Zn Zn F Zn F F Ba F F Ba F F Zn F F Zn F F Ba F F Ba F F Zn F F Zn F F Ba F F Ba F F Zn F F Zn F F Ba F F Ba F F Zn F F Zn F F Ba F F Ba F F Zn F", "substrate_atoms": 56, "positions_from_the_learned_potential_A": [[0.41, 6.59, 8.19], [3.24, 4.71, 8.19], [2.03, 0.74, 7.5], [4.86, 3.02, 7.5], [3.62, 6.97, 8.85], [0.79, 4.32, 8.85], [5.6, 1.32, 9.14], [2.77, 2.43, 9.14], [2.65, 6.54, 11.07], [5.48, 4.75, 11.07], [0.79, 0.77, 11.38], [3.62, 3.0, 11.38], [4.88, 6.77, 12.42], [2.05, 4.53, 12.42], [3.05, 1.0, 12.72], [0.22, 2.76, 12.72], [0.22, 6.53, 14.66], [3.05, 4.77, 14.66], [2.05, 0.76, 14.96], [4.88, 3.0, 14.96], [3.61, 6.77, 16.03], [0.78, 4.53, 16.03], [5.44, 1.0, 16.33], [2.61, 2.76, 16.33], [2.61, 6.53, 18.27], [5.44, 4.77, 18.27], [0.78, 0.76, 18.57], [3.61, 3.0, 18.57], [4.88, 6.77, 19.64], [2.05, 4.53, 19.64], [3.05, 1.0, 19.94], [0.22, 2.76, 19.94], [0.22, 6.53, 21.87], [3.05, 4.77, 21.87], [2.05, 0.76, 22.18], [4.88, 3.0, 22.18], [3.61, 6.77, 23.24], [0.78, 4.53, 23.24], [5.44, 1.0, 23.55], [2.61, 2.76, 23.55], [2.61, 6.53, 25.48], [5.44, 4.77, 25.48], [0.78, 0.76, 25.78], [3.61, 3.0, 25.78], [4.88, 6.75, 26.83], [2.04, 4.53, 26.84], [3.05, 0.99, 27.07], [0.19, 2.77, 27.19], [0.18, 6.38, 29.06], [2.9, 4.88, 29.12], [2.02, 0.66, 29.23], [4.92, 3.1, 29.46], [3.56, 6.84, 30.48], [0.8, 4.58, 30.66], [5.41, 0.97, 30.55], [2.51, 2.76, 30.33], [5.15, 6.85, 52.98], [5.09, 1.03, 52.28], [3.67, 2.27, 52.19], [0.72, 2.4, 52.12], [4.97, 4.73, 51.42], [2.55, 5.84, 50.93], [5.21, 0.39, 50.37], [2.21, 1.32, 50.17], [3.59, 3.45, 49.55], [0.86, 3.86, 49.52], [2.41, 5.01, 49.1], [4.3, 5.8, 48.79], [1.41, 6.62, 48.54], [5.23, 7.46, 48.3], [3.68, 1.08, 48.01], [0.76, 1.48, 47.91], [5.07, 3.63, 47.28], [2.42, 4.53, 46.99], [5.25, 6.72, 46.35], [2.22, 0.1, 46.08], [3.6, 2.27, 45.45], [0.85, 2.64, 45.34], [2.4, 3.76, 44.98], [4.22, 4.67, 44.75], [1.39, 5.38, 44.52], [5.23, 6.29, 44.28], [3.68, 7.41, 43.93], [0.77, 0.25, 43.82], [5.05, 2.43, 43.18], [2.42, 3.33, 42.91], [5.25, 5.52, 42.28], [2.22, 6.43, 42.01], [3.6, 1.07, 41.37], [0.85, 1.44, 41.26], [2.4, 2.56, 40.91], [4.22, 3.47, 40.67], [1.39, 4.18, 40.44], [5.23, 5.09, 40.21], [3.68, 6.21, 39.85], [0.77, 6.58, 39.74], [5.05, 1.23, 39.1], [2.42, 2.13, 38.84], [5.25, 4.32, 38.2], [2.19, 5.27, 37.93], [3.6, 7.38, 37.2], [0.86, 0.25, 37.11], [2.41, 1.4, 36.9], [4.22, 2.23, 36.64], [1.43, 3.04, 36.45], [5.24, 3.88, 36.14], [3.64, 4.92, 35.83], [0.72, 5.43, 35.49], [5.07, 0.16, 34.95], [2.36, 1.08, 34.59], [5.32, 2.97, 34.33], [2.23, 3.82, 33.99], [3.19, 6.27, 33.58], [0.55, 0.56, 32.36], [2.47, 0.21, 32.58], [3.03, 2.1, 32.15]], "relaxed_positions_A": [[0.41, 6.59, 8.19], [3.24, 4.71, 8.19], [2.03, 0.74, 7.5], [4.86, 3.02, 7.5], [3.62, 6.97, 8.85], [0.79, 4.32, 8.85], [5.6, 1.32, 9.14], [2.77, 2.43, 9.14], [2.65, 6.54, 11.07], [5.48, 4.75, 11.07], [0.79, 0.77, 11.38], [3.62, 3.0, 11.38], [4.88, 6.77, 12.42], [2.05, 4.53, 12.42], [3.05, 1.0, 12.72], [0.22, 2.76, 12.72], [0.22, 6.53, 14.66], [3.05, 4.77, 14.66], [2.05, 0.76, 14.96], [4.88, 3.0, 14.96], [3.61, 6.77, 16.03], [0.78, 4.53, 16.03], [5.44, 1.0, 16.33], [2.61, 2.76, 16.33], [2.61, 6.53, 18.27], [5.44, 4.77, 18.27], [0.78, 0.76, 18.57], [3.61, 3.0, 18.57], [4.88, 6.77, 19.64], [2.05, 4.53, 19.64], [3.05, 1.0, 19.94], [0.22, 2.76, 19.94], [0.22, 6.53, 21.87], [3.05, 4.77, 21.87], [2.05, 0.76, 22.18], [4.88, 3.0, 22.18], [3.61, 6.77, 23.24], [0.78, 4.53, 23.24], [5.44, 1.0, 23.55], [2.61, 2.76, 23.55], [2.61, 6.53, 25.48], [5.44, 4.77, 25.48], [0.78, 0.76, 25.78], [3.61, 3.0, 25.78], [4.89, 6.75, 26.84], [2.05, 4.52, 26.84], [3.06, 0.99, 27.08], [0.18, 2.77, 27.2], [0.23, 6.37, 29.08], [2.9, 4.85, 29.13], [2.04, 0.66, 29.26], [4.9, 3.09, 29.48], [3.62, 6.81, 30.47], [0.81, 4.54, 30.69], [5.43, 0.97, 30.56], [2.53, 2.73, 30.41], [5.13, 6.91, 53.01], [5.07, 1.08, 52.32], [3.65, 2.33, 52.22], [0.7, 2.46, 52.15], [4.95, 4.79, 51.46], [2.52, 5.9, 50.96], [5.18, 0.45, 50.4], [2.19, 1.38, 50.21], [3.57, 3.51, 49.59], [0.83, 3.92, 49.55], [2.38, 5.07, 49.14], [4.28, 5.86, 48.83], [1.39, 6.67, 48.57], [5.21, 7.52, 48.34], [3.66, 1.14, 48.05], [0.74, 1.53, 47.95], [5.04, 3.69, 47.31], [2.39, 4.59, 47.03], [5.22, 6.78, 46.39], [2.19, 0.15, 46.12], [3.57, 2.33, 45.48], [0.83, 2.7, 45.37], [2.38, 3.82, 45.02], [4.2, 4.73, 44.78], [1.36, 5.44, 44.55], [5.21, 6.35, 44.32], [3.65, 7.46, 43.96], [0.74, 0.31, 43.85], [5.03, 2.49, 43.22], [2.39, 3.39, 42.95], [5.22, 5.58, 42.31], [2.19, 6.49, 42.04], [3.57, 1.13, 41.41], [0.83, 1.5, 41.3], [2.38, 2.62, 40.94], [4.2, 3.53, 40.71], [1.36, 4.24, 40.48], [5.21, 5.15, 40.24], [3.65, 6.27, 39.89], [0.74, 6.64, 39.78], [5.03, 1.29, 39.14], [2.39, 2.19, 38.87], [5.22, 4.38, 38.24], [2.17, 5.34, 37.94], [3.59, 7.43, 37.26], [0.83, 0.28, 37.18], [2.39, 1.44, 36.9], [4.23, 2.28, 36.72], [1.41, 3.13, 36.53], [5.22, 3.92, 36.18], [3.63, 4.95, 35.86], [0.68, 5.47, 35.51], [5.04, 0.22, 35.0], [2.37, 1.19, 34.82], [5.31, 2.99, 34.37], [2.22, 3.82, 34.04], [3.09, 6.35, 33.68], [0.56, 0.56, 32.42], [2.47, 0.14, 32.48], [3.02, 2.05, 32.25]], "largest_force_eV_per_A": 0.058}, "notes_on_the_results": {"warnings": ["BaZnF₄'s bare levels, and so the dipole, are those of its partly filled plane, and may be far from a real surface's. So may the line-up, where the crystals hardly bond.", "The joined cell has rearranged, moving an atom of F in BaZnF₄ by 1.7 Å, and another search could end elsewhere.", "The comparison with measurements had no search of the whole zone, and took every spin–orbit shift from r²SCAN, so it doesn't test how the edges of ZnAs are found here."]}, "run_times": ["structure search with the learned potential PET-MAD and D3 (116 atoms): 381 s on 16 vCPUs (AMD EPYC).", "r²SCAN+rVV10 potentials and edges of a bulk crystal in our DFT code, 2 runs (12 to 16 atoms): 6 to 7 s each on 16 vCPUs (AMD EPYC).", "HSE06 band edges of a bulk crystal in our DFT code, 2 runs (12 to 16 atoms): 13 to 31 s each on 16 vCPUs (AMD EPYC, Intel Xeon).", "r²SCAN+rVV10 relaxation of a slab in our DFT code, 5 runs (56 to 116 atoms): 50 to 479 s each on 16 vCPUs (AMD EPYC, Intel Xeon).", "r²SCAN+rVV10 single point of a slab in our DFT code, 5 runs (56 to 116 atoms): 43 to 397 s each on 16 vCPUs (AMD EPYC, Intel Xeon).", "HSE06 band edges of ZnAs, at listed points and over the zone, in our DFT code (16 atoms): 15 s on 16 vCPUs (AMD EPYC).", "HSE06 band edges of BaZnF₄, at listed points and over the zone, in our DFT code (12 atoms): 21 s on 16 vCPUs (AMD EPYC)."]}